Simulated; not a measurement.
{"reaction": "SiF4 + (CH3)3CNH2 → SiF3NHC(CH3)3 + HF", "what": "Protolysis in the gas: the (CH3)3CNH of (CH3)3CNH2 takes the place of F on Si, and that leaves with its H.", "about": "One reaction of two uncharged molecules in the gas. The first is a precursor for atomic layer or chemical vapour deposition, a fragment of one or the product of its earlier exchanges, and the other a co-reactant, etchant, by-product or radical that it may meet. Such reactions run where doses overlap, and are only analogues of those on a surface. The reaction was listed by rule, so the same pair may react faster in another way, and its molecules may never have been made. Each is taken as a monomer, though some, such as BH3 and many of Al's, dimerise. Formulas show which atoms are joined, and no multiple bonds.", "method": {"program": "PySCF 2.15.1, in Gaussian basis sets with density fitting. Elements beyond Kr have scalar-relativistic core potentials, and lighter ones no relativity.", "search": "The learned potential OrbMol-v2 searched each molecule's shapes, conformers and spins. It sought the path from random guesses with the bonds half made, and by drawing the free molecules together, and followed each saddle down on both sides. Isomers of one complex are taken to interconvert freely.", "structures": "The lowest few forms of each molecule and the lowest path's saddles were relaxed in ωB97X-D3(BJ), in def2-TZVP with def2-SVP on C and H. So were that path's intermediates, and the reactants' complex and the deepest one where the potential binds them by over 34 kJ/mol, in one whole spin. That functional also gave the harmonic vibrations (by finite differences), the dipoles, the Mayer bond orders and the Hirshfeld charges, whose free atoms are spherical, spin-restricted Hartree–Fock ones.", "energies": "Single points on those structures in def2-TZVPD, with no counterpoise correction. ωB97M-V is the main method, and each molecule has the spin that is lowest in it. Open shells are unrestricted, and so is a singlet saddle, pair's complex or molecule with a partly filled d shell, where ωB97X-D3(BJ) finds that lower. Those states were tested for stability only in that functional, from which the others start. The d⁰ molecules of Cr, Ru and Os were tested too, unless a doubt says otherwise, but are taken as open shells only where all four functionals prefer that by 8 kJ/mol or more, since exact exchange favours it. Other singlet molecules are restricted and untested. r²SCAN has no exact exchange, and usually puts barriers too low. Spin–orbit coupling is left out, but for the levels of free O, OH and halogen atoms, which are from separate first-order PBE0 runs in our DFT code.", "CCSD(T)": "On restricted Hartree–Fock orbitals with a frozen core, in def2-TZVPP, plus MP2's change on going to def2-QZVPP. It isn't extrapolated to a complete basis. Transition metals' outer s and p shells, and the d shells of Ga to Br and In to I, are correlated in these valence bases with no counterpoise correction, which overbinds their saddles and complexes (by up to 26 kJ/mol, or 39%, in a few tests in MP2).", "thermal_terms": "Ideal gases at 1 bar, of rigid rotors with unscaled harmonic vibrations, each in one conformer. The entropy of modes under about 100 cm⁻¹ is damped by Grimme's formula. All the methods share these terms.", "rates": "Transition-state theory from the free reactants over each saddle, with Eckart's tunnelling. That is in series with their meeting, as hard spheres 5 Å across, and with the products' parting, by detailed balance with such a meeting (or for a single product, with its falling apart at kT/h). They're forward rates, in the limit of high pressure, with any complex in a steady state. An error of 10 kJ/mol changes one eightfold at 300 °C. The shared entropies' error can be tenfold too, and isn't in the spread."}, "known_errors": ["Against measurements on small molecules, ωB97M-V missed three of our five marks. Its reaction enthalpies are off by 7 kJ/mol on average (8%) in 27 cases with no transition metal, which passed, and by 20 (24%) in 14 with one, which missed. Its 16 rates of abstraction are off threefold on average, which passed. Its 12 other rates are off twentyfold, and their changes between like cases by 106%, which missed. The worst are its only two of transition metals: Ti(NMe2)4 with NH3 is ten million times too slow, for no known reason, and Fe(CO)4 with H2, which changes spin, 20,000 times too fast. Its 20 activation energies are off by 7 kJ/mol (42%), which missed. In that order CCSD(T), which lacks that Ti case, is off by 6%, 16%, elevenfold, eightfold and 21%. Four more cases have no calculated rate. Nearly all the rates are of silanes and germanes, and none is of Mo, W, Ru, Rh or Ir, nor of an exchange between centres, a silylation, an addition to an oxo or a transfer of O.", "In 47 random cases with a rate, most of them small, a separate search from other random starts gave one over ten times higher in 1 (2%), by 300,000 times, and over ten times lower in 2.", "DFT refines only the potential's lowest saddle for a stage, unless that fails. "], "molecules": {"SiF4": {"spin": "singlet", "reacting_bonds": ["Si–F 1.57 Å, order 1.20"], "charges_e": ["Si +0.69"], "dipole_D": 0.0, "symmetry_number": 12}, "(CH3)3CNH2": {"spin": "singlet", "reacting_bonds": ["H–N 1.02 Å, order 0.99"], "dipole_D": 1.29, "symmetry_number": 1}, "SiF3NHC(CH3)3": {"spin": "singlet", "reacting_bonds": ["Si–N 1.67 Å, order 1.27"], "charges_e": ["Si +0.58"], "dipole_D": 3.3, "symmetry_number": 1}, "HF": {"spin": "singlet", "reacting_bonds": ["H–F 0.93 Å, order 0.97"], "dipole_D": 1.9, "symmetry_number": 1}}, "reaction_enthalpy_at_298_K_kJ_mol": {"ωB97M-V": 59.3, "PW6B95-D3(BJ)": 59.6, "PBE0-D3(BJ)": 56.5, "r²SCAN-D4": 65.7, "CCSD(T)": 65.7, "range": "9.2 kJ/mol, 15% of their mean size", "signs": "agree"}, "of_which_zero_point_kJ_mol": -8.3, "reaction_entropy_at_298_K_J_mol_K": -7.7, "ωB97M-V_reaction_free_energy_at_1_bar_kJ_mol": {"100 °C": 62.8, "200 °C": 64.1, "300 °C": 65.4, "400 °C": 66.6}, "paths": [{"whole_spin": "singlet", "tries": 240, "path": "The lowest found. A lower one may exist.", "stages": [{"saddle_between": "the reactants' complex and the products' complex, by descents on the potential, whose saddle is like this one", "imaginary_mode_cm-1": "675i", "enthalpy_over_the_free_reactants_at_298_K_kJ_mol": {"ωB97M-V": 85.8, "PW6B95-D3(BJ)": 88.8, "PBE0-D3(BJ)": 79.5, "r²SCAN-D4": 79.1, "CCSD(T)": 103.6, "range": "24.5 kJ/mol, 28% of their mean size", "signs": "agree"}, "of_which_zero_point_kJ_mol": -4.4, "entropy_at_298_K_J_mol_K": -164.0, "parting": ["Si–F 2.16 Å, order 0.39", "H–N 1.28 Å, order 0.45"], "forming": ["Si–N 1.79 Å, order 0.96", "H–F 1.15 Å, order 0.50"], "charge_on_the_first_reactants_atoms_e": -0.27, "structure_Å": "F 0.00 0.00 0.00; Si 0.26 1.20 0.99; F -1.87 1.09 1.35; F 0.33 0.88 2.53; F 1.80 1.52 0.70; C 1.03 4.60 0.21; H 0.86 4.65 -0.88; H 1.90 3.95 0.39; H 1.27 5.61 0.56; C -0.21 4.07 0.94; C -1.42 4.96 0.65; H -2.31 4.59 1.17; H -1.22 5.99 0.97; H -1.64 4.99 -0.43; C 0.04 3.98 2.44; H -0.81 3.51 2.96; H 0.17 5.00 2.86; H 0.95 3.41 2.67; N -0.55 2.70 0.43; H -0.58 2.71 -0.59; H -1.58 2.10 0.88"}], "lowest_complexes_found": [{"what": "the reactants' complex", "enthalpy_over_the_free_reactants_at_298_K_kJ_mol": {"ωB97M-V": -42.7, "PW6B95-D3(BJ)": -43.7, "PBE0-D3(BJ)": -42.8, "r²SCAN-D4": -44.1, "range": "1.4 kJ/mol, 3% of their mean size", "signs": "agree"}, "entropy_at_298_K_J_mol_K": -159.5, "parting": ["Si–F 1.61 Å, order 1.06", "H–N 1.02 Å, order 0.95"], "forming": ["Si–N 2.08 Å, order 0.62", "H–F 2.34 Å, order 0.00"], "charge_on_the_first_reactants_atoms_e": -0.31}]}], "rates": {"°C": [100, 200, 300, 400], "log10_rate_constant_cm3_per_molecule_and_s": {"ωB97M-V": [-26.9, -24.3, -22.6, -21.4], "PW6B95-D3(BJ)": [-27.4, -24.7, -22.9, -21.6], "PBE0-D3(BJ)": [-26.1, -23.6, -22.0, -20.9], "r²SCAN-D4": [-26.0, -23.6, -22.0, -20.8], "CCSD(T)": [-29.4, -26.3, -24.2, -22.7], "range": [3.4, 2.7, 2.2, 1.9]}, "ωB97M-V_log10_chance_per_collision": [-17.5, -14.9, -13.2, -12.0], "ωB97M-V_limited_at_300_°C_by": "a saddle", "ωB97M-V_tunnelling_factor_at_the_highest_saddle": [1.4, 1.2, 1.1, 1.1]}, "run_times": ["search over shapes, conformers and spins, with the learned potential OrbMol-v2, 4 runs (2 to 19 atoms): 12 to 37 s each on 4 vCPUs (AMD EPYC).", "ωB97X-D3(BJ) relaxations and vibrations, and single points in four functionals, in PySCF, 2 runs (5 to 19 atoms): 58 to 1,064 s each on 8 vCPUs (AMD EPYC, Intel Xeon).", "ωB97X-D3(BJ) relaxations and vibrations, and single points in four functionals, in PySCF, 2 runs (2 to 16 atoms): 10 to 340 s each on 4 vCPUs (AMD EPYC).", "search for a reaction's path, with the learned potential OrbMol-v2, 2 runs (21 atoms): 804 to 1,051 s each on 16 vCPUs (AMD EPYC).", "ωB97X-D3(BJ) saddle search and vibrations, and single points in four functionals, in PySCF (21 atoms): 956 s on 16 vCPUs (AMD EPYC).", "ωB97X-D3(BJ) relaxation of a complex, its vibrations, and single points in four functionals, in PySCF (21 atoms): 1,064 s on 16 vCPUs (AMD EPYC).", "CCSD(T) in a triple-zeta basis, and MP2 in that and a quadruple-zeta one, in PySCF, 2 runs (19 to 21 atoms): 3,245 to 7,121 s each on 32 vCPUs (AMD EPYC).", "CCSD(T) in a triple-zeta basis, and MP2 in that and a quadruple-zeta one, in PySCF (5 atoms): 86 s on 8 vCPUs (AMD EPYC).", "CCSD(T) in a triple-zeta basis, and MP2 in that and a quadruple-zeta one, in PySCF (16 atoms): 439 s on 16 vCPUs (AMD EPYC).", "CCSD(T) in a triple-zeta basis, and MP2 in that and a quadruple-zeta one, in PySCF (2 atoms): 4 s on 4 vCPUs (AMD EPYC)."]}